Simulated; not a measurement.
{"material": "amorphous Si₄₉Sr₄₂Al₉ oxide", "family": "silicate, aluminate and oxynitride glasses", "design": {"Al": 9, "Mg": 0, "Sr": 42, "La": 0, "Y": 0, "Sc": 0, "Ta": 0, "Ti": 0, "nitrogen": 0}, "nominal_atomic_percent": {"Si": 19.33, "Sr": 16.57, "Al": 3.55, "O": 60.55}, "method": "One small cell of this glass, which a learned potential quenched from the melt. r²SCAN in the DFT code relaxed the atoms without spin, in a cell whose volume the potential had set, and HSE06 was run on the result. A gap lies between a cell's highest filled and lowest empty levels at Γ, so tail and defect states count. The formation energy is from the elements' crystals and O₂ and N₂ molecules, with no correction. The quench is many orders of magnitude faster than any real melt's, and the glass has no hydrogen or pores, so a deposited film may be denser or lighter. This composition may crystallise or unmix when it is really melted.", "check_against_measurements": "None of these values has been checked against measurements.", "atoms_in_the_cell": {"Al": 2, "O": 48, "Si": 16, "Sr": 13}, "shows_crystalline_order": false, "formation_energy_ev_per_atom": -3.125, "r2scan_gap_ev": 4.024, "hse06_gap_ev": 5.078, "relaxation": {"converged": true, "steps": 7, "energy_change_ev": -0.085, "largest_force_left_ev_per_angstrom": 0.048}, "structure_from_the_learned_potential": {"cubic_cell_side_angstrom": 10.598, "positions_angstrom": {"Al": [[10.359, 10.119, 2.736], [2.451, 3.062, 1.952]], "O": [[7.23, 4.055, 9.292], [6.696, 9.754, 6.066], [4.862, 8.025, 7.088], [1.143, 2.732, 8.839], [9.24, 9.164, 3.703], [9.118, 4.102, 1.722], [6.143, 4.924, 7.129], [1.727, 2.092, 0.746], [4.635, 4.462, 3.859], [0.126, 7.645, 7.545], [3.822, 9.391, 1.386], [1.891, 1.011, 5.063], [10.57, 6.816, 1.889], [2.763, 7.412, 2.839], [1.061, 5.105, 7.856], [8.215, 3.494, 4.205], [10.279, 1.068, 3.565], [2.694, 7.122, 8.202], [1.426, 5.884, 10.329], [9.841, 7.194, 10.04], [9.404, 9.507, 9.02], [9.685, 5.381, 5.338], [5.564, 1.856, 4.126], [6.162, 8.167, 0.775], [7.544, 5.892, 3.01], [4.448, 8.69, 9.472], [10.433, 2.796, 5.473], [4.188, 9.7, 5.119], [1.527, 9.719, 2.732], [2.778, 9.686, 7.488], [2.594, 4.721, 1.576], [6.18, 2.184, 7.761], [8.908, 1.256, 9.859], [1.54, 3.034, 3.43], [8.084, 7.519, 7.997], [0.85, 0.288, 9.747], [5.8, 7.556, 4.737], [3.143, 4.248, 9.458], [1.593, 8.312, 0.473], [3.005, 3.577, 6.906], [4.143, 2.541, 2.074], [3.345, 1.389, 9.281], [8.364, 3.452, 6.864], [4.32, 6.078, 0.179], [5.776, 0.102, 10.57], [1.854, 6.674, 5.778], [6.535, 3.542, 2.224], [9.756, 10.025, 1.069]], "Si": [[3.608, 8.494, 8.093], [1.86, 1.555, 9.817], [7.936, 4.338, 2.752], [9.898, 0.041, 10.153], [6.933, 3.647, 7.724], [9.189, 3.878, 5.502], [0.77, 1.964, 4.406], [1.392, 6.601, 7.314], [5.247, 3.145, 3.197], [2.123, 3.887, 8.188], [0.565, 7.039, 0.438], [5.095, 9.285, 0.277], [2.403, 8.615, 1.857], [9.492, 7.928, 8.609], [2.928, 5.321, 0.1], [5.41, 8.811, 5.68]], "Sr": [[8.196, 7.299, 5.356], [7.164, 0.005, 8.472], [3.713, 0.44, 3.274], [7.782, 0.843, 4.522], [1.714, 9.162, 5.372], [4.247, 5.535, 5.929], [3.826, 1.287, 6.82], [8.391, 7.855, 1.747], [5.307, 2.503, 10.296], [9.51, 3.586, 10.046], [6.138, 6.444, 9.135], [5.072, 6.512, 2.518], [1.05, 5.587, 3.63]]}}, "structure_relaxed_by_dft": {"cubic_cell_side_angstrom": 10.598, "positions_angstrom": {"Al": [[10.355, 10.112, 2.709], [2.445, 3.093, 1.942]], "O": [[7.249, 4.049, 9.292], [6.724, 9.735, 6.069], [4.849, 8.034, 7.064], [1.14, 2.709, 8.804], [9.236, 9.165, 3.695], [9.111, 4.144, 1.722], [6.126, 4.897, 7.134], [1.711, 2.148, 0.719], [4.648, 4.439, 3.883], [0.134, 7.62, 7.593], [3.841, 9.351, 1.396], [1.89, 1.016, 5.032], [10.566, 6.859, 1.929], [2.745, 7.445, 2.899], [1.056, 5.104, 7.859], [8.201, 3.493, 4.198], [10.271, 1.073, 3.519], [2.718, 7.103, 8.203], [1.369, 5.859, 10.368], [9.816, 7.213, 10.09], [9.425, 9.508, 9.008], [9.679, 5.36, 5.335], [5.601, 1.84, 4.081], [6.166, 8.134, 0.752], [7.546, 5.903, 3.055], [4.453, 8.714, 9.447], [10.415, 2.772, 5.443], [4.219, 9.739, 5.101], [1.533, 9.739, 2.702], [2.769, 9.675, 7.469], [2.616, 4.756, 1.593], [6.174, 2.173, 7.79], [8.924, 1.246, 9.854], [1.527, 3.043, 3.421], [8.094, 7.514, 8.02], [0.878, 0.29, 9.768], [5.794, 7.579, 4.717], [3.114, 4.253, 9.48], [1.613, 8.285, 0.48], [3.017, 3.591, 6.932], [4.137, 2.553, 2.069], [3.363, 1.387, 9.293], [8.349, 3.434, 6.849], [4.25, 6.161, 0.166], [5.788, 0.074, 0.001], [1.843, 6.689, 5.791], [6.529, 3.579, 2.208], [9.759, 9.998, 1.044]], "Si": [[3.6, 8.494, 8.084], [1.874, 1.568, 9.808], [7.933, 4.354, 2.756], [9.923, 0.036, 10.145], [6.93, 3.632, 7.733], [9.18, 3.862, 5.495], [0.757, 1.955, 4.372], [1.402, 6.599, 7.332], [5.257, 3.142, 3.183], [2.115, 3.888, 8.195], [0.546, 7.048, 0.472], [5.096, 9.251, 0.27], [2.405, 8.61, 1.865], [9.496, 7.918, 8.638], [2.897, 5.343, 0.099], [5.42, 8.828, 5.67]], "Sr": [[8.161, 7.258, 5.353], [7.175, 10.588, 8.489], [3.724, 0.459, 3.248], [7.817, 0.871, 4.527], [1.79, 9.14, 5.308], [4.252, 5.54, 5.922], [3.82, 1.301, 6.814], [8.374, 7.842, 1.769], [5.32, 2.472, 10.313], [9.541, 3.575, 10.079], [6.12, 6.42, 9.132], [5.046, 6.5, 2.514], [1.03, 5.58, 3.636]]}}, "run_times": ["a learned potential's quench at 7 K/ps in LAMMPS, 4 melts to a run, 4 runs (398 atoms): 3,507 to 3,582 s each on 4 vCPUs (AMD EPYC).", "a learned potential's quench of 6 small cells in LAMMPS (79 atoms): 247 s on 4 vCPUs (AMD EPYC).", "r²SCAN relaxation, 6 runs (79 to 81 atoms): 28 to 71 s each on 16 vCPUs (AMD EPYC, Intel Xeon).", "r²SCAN single point, 6 runs (79 to 81 atoms): 12 to 20 s each on 16 vCPUs (Intel Xeon).", "HSE06 single point, 6 runs (79 to 81 atoms): 19 to 35 s each on 16 vCPUs (AMD EPYC, Intel Xeon)."]}